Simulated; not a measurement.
{"formula": "GdVOSe2", "space_group": "C2/m", "property": "magnetic ground state among collinear orders", "method": {"name": "r²SCAN", "program": "dft", "known_error": "On metals of V to Ni other than oxides and halides in our tests, it told rightly whether a magnet has a net moment or is an antiferromagnet in 82 of 96, made strong magnets' net moments 14% too large on average, and gave moments to 13 of 22 that have no magnetic order. Its competing phases and elements may have used any of our builds. Put on one zero, their energies agreed within 0.13 meV per atom in nine of ten, but about one magnetic run in fifty ended in another state."}, "notes": ["The moments are spins alone, and a site's is that within a sphere whose radius is about 0.4 of its atom's shortest bond.", "A label such as V1 counts that element's sites, in the structure's order.", "Plain r²SCAN's moments in the antiferromagnetic metals that we tested were about right where the measured ones are large, but 1 to 2 μB too high where those are about 2 μB or less. Plain r²SCAN also gives moments, small or large, to many metals that have no magnetic order."], "caution": "Some of these results are doubtful; see the notes after them.", "values": {"magnetic_order": "antiferromagnetic", "kind_of_order_is_decided_in_this_method": true, "net_moment_μB_per_formula_unit": 0.0, "site_moments_μB": {"Gd": [6.86, -6.86], "V1": [1.84, -1.84], "V2": [1.53, -1.53], "Se2": [0.03, -0.03]}, "list_of_orders": [{"order": "the ground state's order (spins opposed in none of the V1–V1 pairs at 3.74 Å, all at 6.11 Å, all of the Gd–Gd pairs at 3.69 Å, none at 3.74 Å and none of the Gd–V2 pairs at 3.48 Å)", "energy_meV_per_magnetic_atom": -5.5}, {"order": "spins opposed in none of the V1–V1 pairs at 3.74 Å, none at 6.11 Å, all of the Gd–Gd pairs at 3.69 Å, none at 3.74 Å and half of the Gd–V2 pairs at 3.48 Å", "energy_meV_per_magnetic_atom": -0.4}, {"order": "parallel spins", "energy_meV_per_magnetic_atom": 0}, {"order": "Gd opposed to V (spins opposed in none of the V1–V1 pairs at 3.74 Å, none at 6.11 Å, none of the Gd–Gd pairs at 3.69 Å, none at 3.74 Å and all of the Gd–V2 pairs at 3.48 Å)", "energy_meV_per_magnetic_atom": 0.7}, {"order": "spins opposed in all of the V1–V1 pairs at 3.74 Å, half at 6.11 Å, half of the Gd–Gd pairs at 3.69 Å, all at 3.74 Å and none of the Gd–V2 pairs at 3.48 Å", "energy_meV_per_magnetic_atom": 1.5}]}, "structure": {"cell": {"a": 11.608, "b": 3.747, "c": 8.38, "beta": 91.98}, "sites": [["Gd", "4i", 0.2277, 0, 0.3113], ["V", "2a", 0, 0, 0], ["V", "2d", 0, 0.5, 0.5], ["O", "4i", 0.3346, 0, 0.5576], ["Se", "4i", 0.0537, 0, 0.703], ["Se", "4i", 0.3547, 0, 0.9554]], "relaxed_in": "r²SCAN", "starting_structure": "a guess, made by putting other elements into another crystal's structure, and relaxing or resizing it with learned potentials"}, "ground_state": {"method": "r²SCAN", "program": "dft", "energy_above_hull_meV_per_atom": 38}, "notes_on_the_results": {"notes": ["By their coarse meshes of k-points, the list's energies can be several meV off.", "V spins are parallel out to 4.59 Å, and opposed in all of the V1–V1 pairs at 6.10 Å and in all of the V2–V2 pairs at 6.10 Å. Gd spins are opposed in all of the Gd–Gd pairs at 3.70 Å and in none at 3.75 Å.", "This is the lowest state found from 14 collinear starts. The list's distances and energies, per Gd or V atom, are from rougher runs with fewer k-points, on the structure relaxed from parallel spins. With the two compared states relaxed and with the full k-points, this state lies 5.9 meV per Gd or V atom below parallel spins. The list leaves out further states, from +2.2 up.", "The ground state's bands, in r²SCAN, touch or overlap only slightly, and that functional can close a real gap."]}}